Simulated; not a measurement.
{"formula": "Fr2GeSe4", "space_group": "C2/m", "property": "Bader charges", "method": {"name": "r²SCAN+rVV10, with Bader's analysis of the density", "program": "our DFT code", "known_error": "In our tests on over 100 crystals, our DFT code's and VASP's mean charges of an element differed by 0.01 e in the median, and by about 0.3 e at most, in perchlorates, where our DFT code's match a calculation with all the electrons."}, "notes": ["Sites are numbered by element in the order of the structure's list, and are given only where an element's atoms differ by 0.05 e or more.", "A Bader charge is not an oxidation state: in a salt it's usually smaller, and in an alloy it also counts how the atoms share the space.", "Our own script averages the atoms' charges, and gives any maximum of the density on a bond between two like atoms of a non-metal or metalloid to those atoms.", "The values leave out spin–orbit coupling.", "The remaining notes are on the crystal's structure and ground state.", "Nearly all the compounds of Fr from which the hull is built are copies of like elements' compounds, so a missing competing phase is likelier than usual.", "The gap in r²SCAN+rVV10 is typically 20 to 30% too narrow, by our tests."], "values": {"mean_charges_e": {"Fr": 0.81, "Ge": 1.02, "Se": -0.66}, "charges_of_unlike_sites_e": {"Se1": -0.9, "Se2": -0.9, "Se3": -0.42}, "mean_basin_volumes_Å3": {"Fr": 44.1, "Ge": 15.9, "Se": 38.0}}, "structure": {"cell": {"a": 15.463, "b": 7.699, "c": 10.223, "beta": 121.67}, "sites": [["Fr", "4i", 0.0886, 0, 0.3558], ["Fr", "4i", 0.3402, 0, 0.2191], ["Ge", "4i", 0.343, 0, 0.8006], ["Se", "4i", 0.1852, 0, 0.7732], ["Se", "4i", 0.3734, 0, 0.6047], ["Se", "8j", 0.0852, 0.2512, 0.0307]], "relaxed_in": "r²SCAN+rVV10", "starting_structure": "a guess, made by putting other elements into another crystal's structure, with its cell estimated from like compounds, by learned potentials and a fit to DFT's volumes"}, "ground_state": {"method": "r²SCAN+rVV10", "program": "our DFT code", "energy_above_hull_meV_per_atom": 0, "magnetic_order": "none"}, "run_times": {"this_property": ["Our DFT code, r²SCAN+rVV10 single point with Bader charges (14 atoms, 100 k-points): 67 s on 16 vCPUs (Intel Xeon)."]}}